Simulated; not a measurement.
{"material": "P6₃/mmc Pr(0001) on Fm-3m CeO₂(111)", "family": "metals on semiconductors and insulators", "design": {"substrate": "CeO2", "film": "Pr", "fit": 1}, "method": "One abrupt interface between two stoichiometric slabs in vacuum, at 0 K, with the film strained to the substrate. Indices are on the axes of each space group's standard setting. Each crystal was relaxed beforehand in r²SCAN+rVV10 in VASP. The learned potential PET-MAD ranked its faces and endings, and with D3 chose the arrangement, and but for magnetic metals and some other magnets set the film's thinning and inner displacements and each slab's far face, which DFT holds as they are. r²SCAN+rVV10 in our DFT code (PAW, 480 eV, dipole correction) relaxed up to 6 Å on each side of the interface, and the same atoms of each slab alone, for up to three pairs of endings. The values are those of the pair with the highest work of separation less the cost of its two cuts, which is the potential's less what the bare slabs gain in DFT. Band edges are those of the unstrained bulk crystals in HSE06, plus any spin–orbit shift from r²SCAN in VASP, lined up by the atoms' potentials in each slab's middle, and followed to the interface along any field there.", "check_against_measurements": {"summary": "The barriers were compared with published measurements on 249 pairs, whatever face was measured and with a pair's two barriers related by its measured gap, and were 0.45 eV off for electrons and 0.53 for holes (root mean square), with the largest misses on wide gaps. Their differences between two substrates under one metal beat predicting none, though for electrons only narrowly without the gaps of over 5 eV, but those between two metals on one substrate didn't: they were 0.44 eV off against 0.38, though 70% of those measured at 0.2 eV or more had the right sign. The works were compared with those of 62 pairs, mostly from liquid drops on ceramics or glass and then raised by 28% (the median by which the solid metals' calculated surface energies exceed their liquids' measured surface tensions), and were 0.76 J/m² too high on average, most of all on nitrides, SiC and diamond, and their differences were worse than predicting none (1.04 against 0.54 J/m²). The dipole is unchecked. Where two metals' barriers were calculated to differ by 0.65 eV or more, the measured difference was typically a third of that, so a ranking of metals is the calculation's, and may not hold in real contacts. The 25 electron barriers that were calculated at 0.6 eV or less, with 1.5 eV or more for holes, were 0.5 eV too low on average. About a fifth of the library was added after this comparison: most of its magnets, ordered alloys and semimetals, every crystal of over 24 atoms, and those with Pr, Nd or a noble gas. Eleven electron barriers with those metals, seven of them Cr's, were then 0.77 eV off, or 0.43 without Cr on BN, which was 2.2 eV too low. Three more were stopped unfinished.", "properties": {"electron barrier": {"bar": "missed, with an error in a change of substrate of 0.63 eV, against a bar of 0.40 and 1.31 for predicting no change", "least_change_taken_as_resolved": "0.65 eV"}, "hole barrier": {"bar": "missed, with an error in a change of substrate of 0.80 eV, against a bar of 0.40 and 1.71 for predicting no change", "least_change_taken_as_resolved": "0.8 eV"}}, "failed": {"a barrier's change between two metals on one substrate": "an error of 0.44 eV, against a bar of 0.40 and 0.38 for predicting no change", "work of separation": "an error in a change of 1.04 J/m², against a bar of 0.45 and 0.54 for predicting no change"}}, "known_limit": "Against measurements of liquid metals on crystals with a gap, this method's works of separation did worse than predicting no change. They are those of ideal, clean faces, and can be many times the measured ones, above all on diamond, SiC and nitrides.", "warnings": ["The 4f electrons of Pr are held in the core, as for a trivalent atom, by pslibrary's PAW files with an added f projector that was set by agreement with VASP.", "Nothing tests how far the two crystals would react in time, or whether this interface could be grown. Other faces, endings or oxygen contents can give very different values."], "caution": "Some of these results are doubtful; see the notes after them.", "substrate": {"formula": "CeO2", "space_group": "Fm-3m", "lattice_lengths_A": [5.422, 5.422, 5.422], "face": "(111)", "cells_in_the_ending": 1, "outer_planes_before_relaxing": "O, Ce at 0.8 Å, O at 1.6 Å", "on_the_relaxed_bare_face": "each element's outermost atom lies at a depth of 0.0 Å for O and 0.8 Å for Ce", "hse06_gap_eV": 3.48, "r2scan_rvv10_gap_without_spin_orbit_coupling_eV": 2.23, "spin_orbit_coupling_included": true, "bare_ionisation_energy_eV": 7.21, "bare_electron_affinity_eV": 3.73}, "film": {"formula": "Pr", "space_group": "P6_3/mmc", "lattice_lengths_A": [3.727, 3.727, 11.948], "face": "(0001)", "cells_in_the_ending": 1, "outer_planes_before_relaxing": "Pr, Pr at 3.0 Å", "note": "The lattice lengths are the unstrained crystal's, and the bare levels the strained film's.", "bare_work_function_eV": 3.33}, "fit": "1 cell of Pr(0001) on 1 of CeO₂(111), with [2-1-10] along [10-1], in 12.7 Å² and 22 atoms; the film is strained by +2.9% and +2.9% in the plane and −3.1% along its normal", "values": {"electron_barrier_eV": 0.71, "hole_barrier_eV": 2.77, "work_of_separation_J_per_m2": 2.76, "shortest_distance_across_A": 2.64, "interface_dipole_eV": -1.11}, "standard_errors": {"electron_barrier_eV": 0.2, "hole_barrier_eV": 0.2, "interface_dipole_eV": 0.2}, "definitions": {"electron_barrier_eV": "The substrate's conduction edge less the Fermi level.", "hole_barrier_eV": "The Fermi level less the substrate's valence edge.", "work_of_separation_J_per_m2": "The energy to part the interface into two relaxed slabs, with the film still strained.", "shortest_distance_across_A": "The shortest distance between an atom of the substrate and one of the film.", "interface_dipole_eV": "How far joining raises the film's levels against the substrate's, from where a common vacuum level puts them.", "standard_errors": "Rough allowances for tied endings, a field in a slab, charge in r²SCAN's bands or a semimetal's gap on the k-mesh. They aren't statistical, and leave out the method's own error."}, "search": ["the learned potential PET-MAD, with D3's dispersion, relaxed 32 placings, and has a work of separation of 2.99 J/m² for this one", "CeO₂ ends, before relaxing and in one cell of its face, in O, Ce at 0.8 Å, O at 1.6 Å", "Pr ends, before relaxing and in one cell of its face, in Pr, Pr at 3.0 Å", "the potential has no spin, and was given La in place of Pr"], "other_endings": [], "bonding": "shortest distance across 2.64 Å (Pr–O, the film's atom first); contacts within 1.17 times their covalent radii and 0.7 Å of both atoms' shortest: Pr–O 23.6 per nm² at 2.64–2.68 Å", "structure": {"cell_A": [[3.834, 0.0, 0.0], [-1.917, 3.32, 0.0], [0.0, 0.0, 40.96]], "symbols": "O Ce O O Ce O O Ce O O Ce O O Ce O O Ce O Pr Pr Pr Pr", "substrate_atoms": 18, "positions_from_the_learned_potential_A": [[0.0, 0.0, 6.57], [1.92, 1.11, 7.32], [0.0, 2.21, 8.12], [1.92, 1.11, 9.64], [-0.0, 2.22, 10.44], [1.92, 3.32, 11.21], [0.0, 2.21, 12.77], [0.0, 0.0, 13.56], [1.92, 1.11, 14.34], [0.0, 0.0, 15.91], [1.92, 1.11, 16.69], [0.0, 2.21, 17.47], [1.92, 1.11, 19.09], [-0.0, 2.21, 19.77], [1.92, 3.32, 20.72], [-0.0, 2.21, 22.44], [1.91, 3.32, 22.91], [1.92, 1.12, 24.47], [0.81, 0.52, 34.39], [2.74, 1.62, 31.68], [1.01, 0.51, 28.87], [0.0, 2.21, 25.72]], "relaxed_positions_A": [[0.0, 0.0, 6.57], [1.92, 1.11, 7.32], [0.0, 2.21, 8.12], [1.92, 1.11, 9.64], [-0.0, 2.22, 10.44], [1.92, 3.32, 11.21], [0.0, 2.21, 12.77], [0.0, 0.0, 13.56], [1.92, 1.11, 14.34], [0.0, 0.0, 15.91], [1.92, 1.11, 16.69], [0.0, 2.21, 17.47], [1.92, 1.11, 19.07], [0.0, 2.21, 19.79], [1.92, 3.32, 20.7], [-0.0, 2.21, 22.33], [1.92, 3.32, 22.91], [1.91, 1.1, 24.27], [-0.04, -0.01, 34.46], [1.89, 1.09, 31.74], [0.01, 0.03, 28.76], [0.02, 2.23, 25.73]], "largest_force_eV_per_A": 0.046}, "notes_on_the_results": {"warnings": ["The Fermi level has reached r²SCAN's own conduction band, whose carriers hold it back, so the barriers are less sure. The edges are read just behind the relaxed atoms.", "The joined cell has rearranged, moving an atom of Pr in Pr by 2.2 Å, and another search could end elsewhere.", "Alone, the slab of Pr has rearranged, moving an atom of Pr by 2.2 Å, much as in the joined cell. Its bare levels are that slab's, and the work is measured against it."]}, "run_times": ["structure search with the learned potential PET-MAD and D3 (22 atoms): 102 s on 16 vCPUs (Intel Xeon).", "r²SCAN+rVV10 potentials and edges of a bulk crystal in our DFT code (3 atoms): 14 s on 16 vCPUs (AMD EPYC).", "HSE06 band edges of a bulk crystal in our DFT code (3 atoms): 74 s on 16 vCPUs (AMD EPYC).", "r²SCAN+rVV10 relaxation of a slab in our DFT code, 3 runs (4 to 22 atoms): 24 to 2,021 s each on 16 vCPUs (AMD EPYC).", "r²SCAN+rVV10 single point of a slab in our DFT code, 3 runs (4 to 22 atoms): 17 to 265 s each on 16 vCPUs (AMD EPYC)."]}